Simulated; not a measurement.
{"formula": "WNi6Au", "space_group": "P4/mmm", "property": "orbital make-up of the electronic states", "method": {"name": "r²SCAN, with Löwdin's projections of the states", "program": "our DFT code", "known_error": "In our tests on 61 crystals, our DFT code and VASP agreed within 0.05 eV on a centre and 1 point on a share nine times in ten, but another choice of orbitals often changes a share by 10 to 60% of itself, and typically moves a centre by 0.1 eV, or by 0.3 for an early metal's d and 0.7 for a metal's p."}, "notes": ["Our DFT code projects the states on free atoms' orbitals, made orthogonal by Löwdin's method, and our own script averages over energy, so counts and shares are approximate.", "A shell's centre is the mean energy of the middle 80% of its filled states, over all its element's atoms, and its marks are the means around their 10% and 90% points. Its count includes its share of the bonds, so a formally empty shell has one too.", "Energies are from the Fermi level, and states are counted down to −12 eV, or −17 for W 5d. A shell may have gaps between its marks, so its centre is a mean and needn't be a level. Weight in a distant band can pull a mark far out, and the centre too.", "Densities of states are of both spins, and are converged to about 5%, except beside narrow peaks and in dips. Those at the Fermi level are averaged over about 0.1 eV, so beside a steep edge they take in its tail.", "The rest of the states lies in shells that aren't named, such as most elements' outer s, or in no orbital, as between the atoms. Most metals' empty p shells aren't projected on, so their neighbours' counts and shares take in part of that weight.", "These states are calculated without spin–orbit coupling, which would split Au 5d and W 5d."], "caution": "The crystal's structure or ground state is in some doubt; see the notes after the results.", "values": {"filled_shells": {"W 5d": {"electrons_per_atom": 5.0, "centre_eV": -3.9, "lower_mark_eV": -5.8, "upper_mark_eV": -1.5}, "Ni 3d": {"electrons_per_atom": 8.8, "centre_eV": -2.01, "lower_mark_eV": -4.2, "upper_mark_eV": -0.6}, "Au 5d": {"electrons_per_atom": 9.7, "centre_eV": -5.14, "lower_mark_eV": -6.3, "upper_mark_eV": -2.0}}, "states_at_the_fermi_level_per_eV_per_atom": 0.38, "mean_states_per_eV_per_atom_in_ranges_from_the_fermi_level": {"−1.5 to 0 eV": 1.78, "−0.3 to 0 eV": 0.71, "0 to 0.3 eV": 0.35, "0 to 1.5 eV": 0.73}, "shares_at_the_fermi_level_percent": {"Ni 3d": 68, "W 5d": 11, "Au 5d": 7, "the rest": 14}, "states_at_the_fermi_level_per_eV_per_atom_of_its_element": {"W 5d": 0.33, "Ni 3d": 0.34, "Au 5d": 0.21}}, "structure": {"cell": {"a": 3.624, "c": 7.247}, "sites": [["W", "1a", 0, 0, 0], ["Ni", "1c", 0.5, 0.5, 0], ["Ni", "1d", 0.5, 0.5, 0.5], ["Ni", "4i", 0, 0.5, 0.237], ["Au", "1b", 0, 0, 0.5]], "relaxed_in": "r²SCAN", "starting_structure": "a guess, made by putting other elements into a known structure and scaling its cell"}, "ground_state": {"method": "r²SCAN", "program": "our DFT code", "energy_above_hull_meV_per_atom": 37, "magnetic_order": "antiferromagnetic", "kind_of_order_is_decided_in_this_method": false}, "notes_on_the_results": {"notes": ["Within 1.5 eV of the Fermi level the density of states, per eV and atom and averaged over about 0.1 eV, is highest (2.42) at −1.30 eV. Within 1.5 eV of the Fermi level it is lowest (0.34) at +0.20 eV.", "The remaining notes are on the crystal's structure and ground state.", "The magnetic order is undecided, since the lowest states are too close to rank with confidence. DFT often gives a metal weak moments that the real one lacks, so this one's may not be real."]}, "run_times": {"this_property": ["Our DFT code, r²SCAN single point with density of states, 2 runs (16 atoms, 1,521-point k-mesh for the density of states, spin-polarised): 39 s (245 k-points) and 92 s (968 k-points) on 16 vCPUs (AMD EPYC)."]}}